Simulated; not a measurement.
{"property": "local vibrational modes of a defect", "host": "θ-Al₂O₃", "formula": "Al2O3", "defect": "Ga on a site of Al paired with an interstitial H", "symbol": "Ga_Al–H_i", "charge": "+1", "space_group_of_the_host": "C2/m", "series": ["Local modes of an interstitial H paired with another defect, in θ-Al₂O₃", "Local modes of Ga_Al–H_i in θ-Al₂O₃, by charge", "Local modes of Ga_Al–H_i(+1) across hosts"], "method": "Every value is calculated by DFT, and not measured, in the plane-wave PAW program VASP 6.6.1, and is in the meta-GGA r²SCAN unless it's under another method's name. The cell has 190 sites, on the lattice of r²SCAN in our DFT code, with one mean-value k-point, a cutoff of 500 eV and the PAW files Al, Ga_d_GW, H_GW and O_GW_new. Its charge has a uniform background, and its forces no correction for that. Each run began with a rough one in PBEsol, from neutral atoms, whose mismatch in charge can set off a BRMIX warning there. The form and spin that it starts from were the lowest at this charge in HSE06, in a search of many sites, shapes and spins in our DFT code, on an earlier build, in which this charge is stable for some Fermi levels. That leaves out states whose carrier spreads into the host's bands. Such a search misses a lower form in about 4% of cases. r²SCAN relaxed that start, and moved the light atom (H#1) by ±0.02 Å along three axes. The other force constants began as the perfect supercell's in r²SCAN, with guessed springs for new bonds. Those that a local mode needs were then calculated, by further moves along it, until at least 95% of it lay along calculated moves. That analysis is by our own code. To compare methods, r²SCAN, the screened hybrid HSE06 and the GGAs PBEsol and RPBE were each set to relax the defect in a cell of 100 sites with one k-point, and to move it there along the highest of those modes, up to three (only the highest of a degenerate set), allowing for a small change in their shape. All keep that one lattice. Each method's own would change its values. A stretch's anharmonic levels solve Schrödinger's equation on r²SCAN's curve along that mode alone. That leaves out its coupling to bends, rotation and the neighbours' own motion, which matters most for H between two atoms or in a strong hydrogen bond. There is no dispersion term, spin–orbit coupling, temperature or zero-point expansion of the lattice.", "lab_check": "For modes of H, r²SCAN passed a check against 43 measured lines, mostly stretches, in Si, Ge, III–V and II–VI compounds and oxides. Taking the anharmonic fundamental where one is given, it was 3.3% off on average and 12% at worst, and its changes between defects in one host were 15% off, with the right sign in all 61 that were over 3%. Ten of those stretches have only a harmonic value, which was 5% too high on average. With the same anharmonic shifts, HSE06 was about 4% off (mostly too high), PBEsol 6% (mostly too low) and RPBE 3%. Over both H and heavier atoms, 45 isotope shifts were 4.6% off. Most of the measured lines were read in abstracts, reviews and tables, and no mode in a gap of the host's bands was among them.", "known_error": "Most defects' modes in such crystals differ by under 3% between this cell and a smaller one. But among those for which the smaller was given up, as here, they differed by up to 15%, and no cell larger than this one was tried. Harder PAW files at 950 eV changed 115 defects' modes by 0.5% on average and 7% at most. Moving every atom changed three defects' by at most 0.2%. A mode near a band's edge can count as local in one cell and not in another, and one can be missed if it's weakly localised, above all in a gap, or if it lies mostly on a displaced neighbour. Under 1,000 cm⁻¹ HSE06's values, which come from its forces, are now and then rough. ", "definitions": "A local mode here lies outside the perfect crystal's phonon bands (over 1% above their top, or in a gap and 2.5% clear of them), and has at least 30% of its kinetic energy on the light atoms and their neighbours. The defect's other atoms may have modes of their own, which are given apart, and only where they were calculated and lie over 2% above the bands. The point group is that of the atoms within about 3 Å of the defect, to 0.05 Å. Modes that it makes degenerate are given as one, at their mean, since the cell's shape and its k-points can split them, and can lower the point group too. Wavenumbers are harmonic unless they're called anharmonic, and are for each element's commonest isotope. Whether a mode shows in infrared absorption or Raman scattering isn't calculated. A light atom's force constants and own wavenumbers are with every other atom held, along its three principal axes, and aren't lines of a spectrum. Its quartiles are those of the wavenumbers among which its kinetic energy along that axis is shared once all atoms move. Inside the host's bands these are rough, since they rest mostly on the perfect crystal's force constants, and are no sharp lines. A small v is a vacancy.", "notes": ["A smaller cell, of 100 sites, was tried first and given up. A light atom's bond came out 1.0% off the search's."], "structure_in_r²SCAN": {"shape": "One Ga lies on a 4-fold site of Al, with 4 O at 1.79 to 1.93 Å. One H lies between the sites, with 2 O at 1.09 to 1.34 Å. Those two atoms are 2.33 Å apart.", "point_group": "C1", "atoms_Å": {"H#1": "0.000 0.000 0.000", "O#2": "0.203 -0.028 -1.068", "O#3": "-0.242 0.024 1.320", "Ga#4": "-0.785 1.556 -1.551"}, "largest_force_left_eV/Å": 0.008}, "electrons_in_r²SCAN": {"net_spin_μB": 0, "least_gap_within_one_spin_at_the_k_point_eV": 5.82, "energies_of_other_net_spins_above_it_unrelaxed_with_100_sites_and_one_k_point_eV": {"2 μB": 6.03}}, "top_of_the_host's_phonon_bands_in_r²SCAN": "955 cm⁻¹, from the force constants of a perfect cell of 190 sites. Those lack the long-range field of the longest longitudinal optical waves, which may lie higher, or in a gap. Without that field a gap among the optical bands can also close, and a mode in it then isn't listed.", "local_modes": [{"r²SCAN_wavenumber_cm⁻¹": 1774, "degeneracy": 1, "lies": "86% above the host's phonon bands", "motion": "It mainly stretches O#2–H#1.", "shares_of_its_kinetic_energy": {"H#1": 0.89, "O#2": 0.08}, "moves_for_a_longest_of_1": {"H#1": "-0.13 0.04 0.99", "O#2": "0.02 0.00 -0.07"}, "changes_of_bonds_with_those_moves": {"H#1–O#2": 1.07, "H#1–O#3": -0.98}, "isotopes_in_r²SCAN": [{"change": "D in place of H at H#1", "wavenumber_cm⁻¹": 1330, "shift_cm⁻¹": -444.1, "ratio_of_H's_to_D's": 1.334}, {"change": "¹⁸O in place of ¹⁶O at O#2", "wavenumber_cm⁻¹": 1766, "shift_cm⁻¹": -7.4}], "anharmonic_in_r²SCAN": {"fundamental_cm⁻¹": "not given, as the stretch pulls on the neighbours too hard for one coordinate to describe it, which makes its harmonic value rough too", "change_in_O#2–H#1_in_Å_and_energy_in_eV": ["-0.353 2.958", "-0.176 0.362", "0.000 0.000", "0.176 0.094", "0.353 0.314", "0.529 1.183"]}, "by_method_with_100_sites_and_one_k_point_cm⁻¹": {"r²SCAN": 1744, "HSE06": 1869, "PBEsol": 1395, "RPBE": 1742}, "methods'_range_as_%_of_their_mean": 28.1}, {"r²SCAN_wavenumber_cm⁻¹": 1432, "degeneracy": 1, "lies": "50% above the host's phonon bands", "motion": "H#1 moves across its bonds to O#2 and O#3: a bend, or wag.", "shares_of_its_kinetic_energy": {"H#1": 0.96, "O#2": 0.02}, "moves_for_a_longest_of_1": {"H#1": "-0.85 0.50 -0.15"}, "isotopes_in_r²SCAN": [{"change": "D in place of H at H#1", "wavenumber_cm⁻¹": 1039, "shift_cm⁻¹": -392.5, "ratio_of_H's_to_D's": 1.378}], "by_method_with_100_sites_and_one_k_point_cm⁻¹": {"r²SCAN": 1437, "HSE06": 1433, "PBEsol": 1426, "RPBE": 1402}, "methods'_range_as_%_of_their_mean": 2.5}, {"r²SCAN_wavenumber_cm⁻¹": 1424, "degeneracy": 1, "lies": "49% above the host's phonon bands", "motion": "H#1 moves across its bonds to O#2 and O#3: a bend, or wag.", "shares_of_its_kinetic_energy": {"H#1": 0.95, "O#2": 0.02}, "moves_for_a_longest_of_1": {"H#1": "-0.50 -0.86 -0.04"}, "isotopes_in_r²SCAN": [{"change": "D in place of H at H#1", "wavenumber_cm⁻¹": 1038, "shift_cm⁻¹": -386.3, "ratio_of_H's_to_D's": 1.372}], "by_method_with_100_sites_and_one_k_point_cm⁻¹": {"r²SCAN": 1426, "HSE06": 1446, "PBEsol": 1413, "RPBE": 1394}, "methods'_range_as_%_of_their_mean": 3.7}], "light_atoms_in_r²SCAN": [{"atom": "H#1", "neighbours_Å": {"O#2": 1.087, "O#3": 1.343}, "angle_between_them_°": 179, "nearest_N_O_or_F_that_it_faces": "O#3, at 1.34 Å from it and 2.43 Å from O#2, with an angle of 179° at the H", "principal_axes": [{"axis": "-0.10 0.03 0.99", "force_constant_eV/Å²": 10.4, "own_wavenumber_cm⁻¹": 1677, "quartiles_cm⁻¹": [1770, 1770, 1770]}, {"axis": "0.82 -0.56 0.10", "force_constant_eV/Å²": 7.34, "own_wavenumber_cm⁻¹": 1407, "quartiles_cm⁻¹": [1430, 1430, 1430]}, {"axis": "-0.56 -0.83 -0.03", "force_constant_eV/Å²": 7.23, "own_wavenumber_cm⁻¹": 1397, "quartiles_cm⁻¹": [1420, 1420, 1420]}], "harmonic_zero_point_energy_saved_by_D_meV": 79}], "bonds_by_method_with_100_sites_and_one_k_point_Å": {"H#1–O#2": {"r²SCAN": 1.09, "HSE06": 1.077, "PBEsol": 1.155, "RPBE": 1.096}, "H#1···O#3": {"r²SCAN": 1.339, "HSE06": 1.345, "PBEsol": 1.263, "RPBE": 1.347}}, "host_crystal": {"primitive_cell_Å": ["0.0000 2.9100 0.0000", "-1.3533 0.0000 5.4554", "5.9045 -1.4550 -0.0128"], "supercell_matrices": {"190 sites": [[4, -1, 0], [1, -1, -2], [3, 2, 1]], "100 sites": [[-2, 1, 1], [-3, -1, -1], [0, -2, 0]]}}, "run_times": ["r²SCAN relaxation, force constants and local modes, in VASP, in the small cell (101 atoms): 1,753 s on 16 vCPUs (AMD EPYC).", "r²SCAN relaxation, force constants and local modes, in VASP, in the main cell (191 atoms): 8,311 s on 16 vCPUs (AMD EPYC).", "r²SCAN relaxation and displacements, in VASP, in the small cell (101 atoms): 1,214 s on 16 vCPUs (Intel Xeon).", "HSE06 relaxation and displacements, in VASP, in the small cell (101 atoms): 2,145 s on 32 vCPUs (AMD EPYC).", "PBEsol relaxation and displacements, in VASP, in the small cell (101 atoms): 592 s on 16 vCPUs (AMD EPYC).", "RPBE relaxation and displacements, in VASP, in the small cell (101 atoms): 399 s on 16 vCPUs (Intel Xeon).", "r²SCAN single point at another spin, in VASP, in the small cell (101 atoms): 197 s on 16 vCPUs (AMD EPYC)."]}